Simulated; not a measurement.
{"property": "nucleation of a metal on a surface: a small cluster, flat against heaped", "metal": "Zn", "atoms": 4, "substrate": "bare MgO(100)", "series": ["Zn clusters on bare MgO(100), by the number of atoms", "Clusters of 4 atoms on bare MgO(100), by the metal", "Clusters of 4 Zn atoms, by the substrate"], "slab": "The slab was cut from the bulk crystal, with 3 planes, of which the lowest is held. Its back is bare and relaxed. Its cell has 96 atoms.", "method": "Plane-wave PAW DFT, with a dipole correction, a 2×2 k-mesh shifted off Γ and 0.03 eV of Gaussian smearing, from which the energies are extrapolated to none. r²SCAN+rVV10 (cutoff 570 eV) chose the structures. PBEsol (510 eV) and rev-vdW-DF2 (510 eV) relaxed those again wherever they give a value, with no wider search. All are on r²SCAN+rVV10's lattice. HSE06+D3(BJ) (510 eV) gives single points on r²SCAN+rVV10's structures. In the DFT code each final energy had a search for lower electronic states with collinear spins, which doesn't try every magnetic order. There is no spin–orbit, zero-point or thermal term, and no vibrations were calculated. The free atom is in each method's lowest state, which needn't be the real atom's.", "search": "The learned potentials PET-MAD-S v1.6.0 and PET-OMat-S v1.0.0 (with D3) and a third one relaxed 450 random, grown and altered starts, and any that split or came within 4.3 Å of its periodic image was dropped. r²SCAN+rVV10 at 450 eV on a 1×1 k-mesh shifted off Γ began to relax 19 of their low structures, and went on with 8, of which 4 had the full settings. A potential also chose some of the relaxations' steps, but every structure here ends on DFT's own forces (at most 0.06 eV/Å, or 0.08 in the other relaxed methods).", "definitions": "A cluster is heaped if an atom sits on top of others, or stands over 1.2 Å above one and clearly further from the slab, so an upright one counts. Any other is called flat, and can be tilted, puckered or even three-dimensional. Either may be a saddle. One under which a bond of the slab has parted counts apart, as reacted. Reactions, alloying and defects weren't searched for. But for their difference, the energies are of the lower of flat and heaped, and a positive binding is a gain.", "known_errors": "This method missed our own marks against measurements. In r²SCAN+rVV10, dimers' binding on metals had a median error of 47% (0.09 eV; always guessing the measured median gives 34%), too strong in 6 of 14, with the right sign in 10 of 11 changes over 0.1 eV. Lone atoms' binding, nearly all on metals, had a median error of 26% (0.53 eV; always guessing the measured median gives 15%), too strong in 21 of 26, with the right sign in 48 of 62 changes over 0.1 eV. Whether the flat cluster of six is the lower gave the observed wetting in 50 of 59 pairs, and wrongly said 'wets' in 9 and 'does not wet' in 0, while guessing that metals alone are wetted gets 50. No nitride, silica or passivated face was among these. A search of twice the effort from another seed, on 25 random pairs of this sort, ended over 0.1 eV lower for 8 of 129 structures and as much higher for 1 (by at most 1.2 eV, or 11% of that one's binding against free atoms). It found 6 forms that the first hadn't, and missed 3. With a denser mesh (and a metal one layer thicker) or a wider sheet, the binding per atom of 12 clusters of four against free atoms moved by at most 0.09 eV (2%). Heaped less flat moved by at most 0.11 eV (10% of its mean size), but for one case whose new search missed the lowest heap, by 2.0 eV.", "energies_eV": {"heaped less flat, for the whole cluster (positive if flat is lower)": {"r²SCAN+rVV10": -0.42, "PBEsol": -0.47, "rev-vdW-DF2": -0.25, "HSE06+D3(BJ)": -0.3}, "binding per atom, against lone adatoms": {"r²SCAN+rVV10": 0.32, "PBEsol": 0.36, "rev-vdW-DF2": 0.16}, "binding of the last atom, against a lone adatom": {"r²SCAN+rVV10": 0.7, "PBEsol": 0.8, "rev-vdW-DF2": 0.37}, "energy per atom over the bulk metal": {"r²SCAN+rVV10": 1.07, "PBEsol": 1.03, "rev-vdW-DF2": 0.78}, "binding per atom, against free atoms": {"r²SCAN+rVV10": 0.61, "PBEsol": 0.56, "rev-vdW-DF2": 0.32, "HSE06+D3(BJ)": 0.54}, "binding against two clusters, of 2 and 2 atoms": {"r²SCAN+rVV10": 1.07, "PBEsol": 1.17, "rev-vdW-DF2": 0.56, "HSE06+D3(BJ)": 0.74}}, "agreement_on_the_sign": {"heaped less flat, for the whole cluster (positive if flat is lower)": "all 4 methods agree", "binding per atom, against lone adatoms": "all 4 methods agree"}, "structures_in_r²SCAN+rVV10": {"surface_cell_ang": [[11.87, 0.0], [0.0, 11.87]], "flat": {"shape": "planar", "raised_atoms": 0, "distances_between_neighbours_ang": [2.58, 2.65, 2.65, 2.83, 2.83], "each_atom's_nearest_in_the_slab_ang": ["O 2.60", "O 2.18", "O 2.60", "Mg 3.07, O 3.23"], "heights_over_the_clean_slab's_highest_atom_but_H_ang": [2.56, 2.24, 2.56, 2.91], "largest_move_of_a_slab_atom_but_H_ang": 0.09, "bader_charge_e": -0.15, "atoms'_Hirshfeld_moments_muB": [0.0, 0.0, 0.0, 0.0], "moment_of_the_cell_muB": 0.0, "highest_filled_and_lowest_empty_level_on_the_mesh_from_the_vacuum_eV": [-4.48, -2.77], "binding_within_the_cluster_lifted_off_and_frozen_eV": 0.61, "binding_of_that_frozen_cluster_to_the_slab_eV": 1.43, "distance_to_its_periodic_image_ang": 9.1, "atoms_from_its_middle_ang": ["Zn -1.63 -1.78 -0.01", "Zn -0.95 0.95 -0.33", "Zn 1.78 1.63 -0.01", "Zn 0.81 -0.81 0.34"], "nearest_slab_atoms_ang": ["O -1.21 1.21 -2.48", "O -1.21 -1.75 -2.57", "O 1.75 1.21 -2.57", "Mg 0.31 -0.31 -2.64", "Mg -2.75 -0.29 -2.60", "Mg 0.29 2.75 -2.60", "Mg -2.71 -3.25 -2.57", "Mg 3.25 2.71 -2.57", "O 1.76 -1.76 -2.59", "Mg -2.73 2.73 -2.60"]}, "heaped": {"shape": "three-dimensional", "raised_atoms": 1, "distances_between_neighbours_ang": [2.53, 2.53, 2.53, 2.56, 2.56, 2.64], "each_atom's_nearest_in_the_slab_ang": ["Mg 3.35", "O 2.06", "Mg 3.35", "O 4.70"], "heights_over_the_clean_slab's_highest_atom_but_H_ang": [3.26, 2.15, 3.27, 4.77], "largest_move_of_a_slab_atom_but_H_ang": 0.11, "bader_charge_e": -0.11, "atoms'_Hirshfeld_moments_muB": [0.0, 0.0, 0.0, 0.0], "moment_of_the_cell_muB": 0.0, "highest_filled_and_lowest_empty_level_on_the_mesh_from_the_vacuum_eV": [-4.98, -2.65], "binding_within_the_cluster_lifted_off_and_frozen_eV": 1.43, "binding_of_that_frozen_cluster_to_the_slab_eV": 1.03, "distance_to_its_periodic_image_ang": 9.3, "atoms_from_its_middle_ang": ["Zn -0.90 -1.25 -0.10", "Zn 1.05 -0.01 -1.21", "Zn -0.86 1.28 -0.09", "Zn 0.71 -0.02 1.41"], "nearest_slab_atoms_ang": ["O 1.30 -0.01 -3.26", "Mg -0.25 1.52 -3.37", "Mg -0.25 -1.54 -3.38", "Mg 2.80 1.51 -3.40", "Mg 2.80 -1.54 -3.40"]}}, "states_in_HSE06+D3(BJ)": {"flat": {"moment_of_the_cell_muB": 0.0, "highest_filled_and_lowest_empty_level_on_the_mesh_from_the_vacuum_eV": [-4.44, -2.45]}, "heaped": {"moment_of_the_cell_muB": 0.0, "highest_filled_and_lowest_empty_level_on_the_mesh_from_the_vacuum_eV": [-5.04, -2.36]}, "clean slab": {"band_edges_from_the_vacuum_on_a_2x2_mesh_through_Gamma_eV": [-6.11, -1.22]}}, "lone_adatom": {"binding_against_the_free_atom_eV": {"r²SCAN+rVV10": 0.3, "PBEsol": 0.19, "rev-vdW-DF2": 0.16}, "in_r²SCAN+rVV10": {"each_atom's_nearest_in_the_slab_ang": ["O 2.40"], "heights_over_the_clean_slab's_highest_atom_but_H_ang": [2.44], "largest_move_of_a_slab_atom_but_H_ang": 0.04, "bader_charge_e": -0.04, "atoms'_Hirshfeld_moments_muB": [0.0], "moment_of_the_cell_muB": 0.0, "highest_filled_and_lowest_empty_level_on_the_mesh_from_the_vacuum_eV": [-5.13, -1.62]}}, "free_atom's_unpaired_electrons": {"r²SCAN+rVV10": 0.0, "PBEsol": 0.0, "rev-vdW-DF2": 0.0, "HSE06+D3(BJ)": 0.0}, "bulk_metal_cohesive_energy_eV": {"r²SCAN+rVV10": 1.69, "PBEsol": 1.58, "rev-vdW-DF2": 1.1}, "clean_slab_in_r²SCAN+rVV10": {"band_edges_from_the_vacuum_on_a_2x2_mesh_through_Gamma_eV": [-5.46, -1.36]}, "other_runs": "Those of the lone adatom, the clean slab and the other references are in this pair's record of two atoms, and each smaller cluster's in its own.", "run_times": ["relaxations with a learned potential, and not DFT, 5 runs (100 atoms): 1 to 19 s each on one shared H100.", "search for a cluster's structures on the learned potential PET-MAD-S v1.6.0 (100 atoms): 305 s on 8 vCPUs (AMD EPYC).", "search for a cluster's structures on the learned potential PET-OMat-S v1.0.0 (100 atoms): 345 s on 8 vCPUs (AMD EPYC).", "r²SCAN+rVV10 points of a first look at a cluster, in the DFT code, 4 runs (100 atoms): 15 to 20 s each on one H100.", "r²SCAN+rVV10 points of a first look at a cluster (first steps chosen on PET-OMat-S v1.0.0, corrected to them), in the DFT code, 7 runs (100 atoms): 20 to 30 s each on one H100.", "r²SCAN+rVV10 points of a first look at a cluster (first steps chosen on PET-MAD-S v1.6.0, corrected to them), in the DFT code, 8 runs (100 atoms): 25 to 32 s each on one H100.", "r²SCAN+rVV10 points that relax a cluster, in the DFT code, 4 runs (100 atoms): 11 to 15 s each on one H100.", "r²SCAN+rVV10 points that relax a cluster (first steps chosen on PET-MAD-S v1.6.0, corrected to them), in the DFT code, 4 runs (100 atoms): 21 to 30 s each on one H100.", "r²SCAN+rVV10 points that relax a cluster, with the search for lower states, in the DFT code, 2 runs (100 atoms): 14 to 22 s each on one H100.", "r²SCAN+rVV10 points that relax a cluster, with the search for lower states (first steps chosen on PET-MAD-S v1.6.0, corrected to them), in the DFT code, 2 runs (100 atoms): 23 to 30 s each on one H100.", "PBEsol points that relax a cluster, with the search for lower states (first steps chosen on PET-MAD-S v1.6.0, corrected to them), in the DFT code (100 atoms): 29 s on one H100.", "rev-vdW-DF2 points that relax a cluster, with the search for lower states (first steps chosen on PET-MAD-S v1.6.0, corrected to them), in the DFT code (100 atoms): 45 s on one H100.", "HSE06+D3(BJ) single point of a cluster on its slab, with the search for lower states, in the DFT code, 2 runs (100 atoms): 49 to 53 s each on one H100.", "r²SCAN+rVV10 single points of a cluster lifted off its slab, with the search for lower states, in the DFT code, 2 runs (4 atoms): 13 to 15 s each on one H100.", "PBEsol points that relax a cluster, with the search for lower states, in the DFT code (100 atoms): 19 s on one H100.", "rev-vdW-DF2 points that relax a cluster, with the search for lower states, in the DFT code (100 atoms): 30 s on one H100."]}